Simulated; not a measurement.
{"subject": "a clean grain boundary", "material": "RhAl (CsCl type)", "boundary": "Σ9 (221)[1-10] symmetric tilt boundary", "method": "Plane-wave PAW DFT in our DFT code, at 0 K, without vibrations or spin–orbit coupling. The cell is a periodic bicrystal of 52 atoms, with two equivalent boundaries about 13 Å apart. r²SCAN relaxed its atoms (to 0.01 eV/Å, from a shaken start in place of the program's test for saddles) and its third vector, with the other two held at r²SCAN's bulk lattice. The boundary's energy is the bicrystal's excess over the perfect crystal, on the same k-points in the plane. The work of separation is the energy to part one boundary into two faces in the same repeat, so it has no plastic work and no larger reconstruction. The faces are as the cut leaves them, and may keep part of the boundary. r²SCAN relaxed the faces on a coarser mesh, and their energy is on the bicrystal's. The values in PBEsol and RPBE are single points on r²SCAN's structures, scaled evenly to each method's own bulk volume. The bicrystal's mesh has 120 k-points, a Gaussian smearing of 0.15 eV is extrapolated to none, and the smooth cutoff's middle is 450 eV in r²SCAN, 450 eV in PBEsol and 450 eV in RPBE. The search for lower electronic states was on for these energies.", "search": "Potentials only proposed the structures. 758 trials, many with annealing, varied the grains' slide and the boundary's number of atoms, in repeats of up to 2 coincidence cells, at the crystal's own composition. Most ran on the learned potential NEP89, and the learned potential PET-MAD ranked the best. The first two searches, which were independent, ended on the same energy. r²SCAN relaxed 5 candidates, and this is the lowest that ended soundly, or the simplest within 0.003 J/m² plus 0.7% of it. The cut is the weakest that the potential found among 31 flat and wavy ones.", "lab_check": "Our energies of conducting compounds' boundaries have no lab check, as we found no usable measurement.", "our_tests": "These are of samples from all our crystals. Of 62 boundaries searched again, about three times as long and from other seeds, 4 fell by 3 to 5% in energy and no other by over 1%. In 30, grains 1.7 times as thick changed the energy by 1.3% on average (at most 6.5%), and the excess volume by 0.03 Å (10% of its mean). Relaxing 13 again, with no symmetry and the program's own tolerances and test for saddles, left 12 within 0.5%, while one grain of the other transformed. On six, VASP's r²SCAN was within 3% of our DFT code's in the work of separation, and in the energy within 4%, or 0.003 J/m² for a twin of 0.02.", "doubts": ["Its work of separation is an upper bound, as a larger repeat or a further search may find a weaker cut."], "geometry": {"relation": "The upper grain is the lower one turned by 180° about the boundary's normal.", "disorientation_deg": 38.9, "lower_grain's_directions": {"x": "[1-10]", "y": "[11-4]"}, "r²SCAN_lattice_constants_A": [2.979, 2.979, 2.979], "in_series": ["symmetric tilt about [1-10], at 141.1° (the tilt angle, which is 0° on (001))", "the misorientation of the (114) twin, on other planes through [1-10], at 90.0° (the plane's inclination to (114))"]}, "boundary_energy_J_m2": {"r²SCAN": 1.574, "PBEsol": 1.506, "RPBE": 1.317}, "work_of_separation_J_m2": {"r²SCAN": 3.14, "PBEsol": 3.36, "RPBE": 2.56}, "agreement": "The methods agree on the sign of the boundary's energy, and span 16% of r²SCAN's value. The methods agree on the sign of the work of separation, and span 25% of r²SCAN's value.", "r²SCAN_form": {"about": "A bond joins unlike atoms within 3.22 Å, so any between like atoms go uncounted. An atom is disturbed if its nearest shells, of twelve or more atoms, lie, as a root mean square, over a tenth of the shortest bond from their places in either grain. A hole's radius is the distance from its middle to the nearest nucleus. Counts are for one boundary.", "excess_volume_A3_per_A2": 0.45, "repeat_in_coincidence_cells": 1, "repeat's_area_A2": 26.6, "the_boundary's_plane_is": "a mirror", "disturbed_atoms_per_nm2": 33.8, "net_bonds_missing_per_nm2": 22.5, "bonds_cut_in_separation_per_nm2": 22.5, "shortest_distances_A": {"bicrystal": {"Al–Al": 2.79, "Al–Rh": 2.38, "Rh–Rh": 2.7}, "bulk": {"Al–Al": 2.98, "Al–Rh": 2.58, "Rh–Rh": 2.98}}, "roomiest_hole's_radius_A": {"bicrystal": 1.95, "bulk": 1.67}}, "r²SCAN_sites": {"about": "The 8 most disturbed of the boundary's unlike sites, and then the bulk's.", "columns": ["element", "height_over_the_boundary_A", "in_each_repeat", "bonds", "shortest_bond_A", "mean_bond_A", "voronoi_volume_A3", "bader_charge_e"], "rows": [["Al", 0.0, 1, 6, 2.38, 2.49, 13.2, 2.04], ["Al", 0.0, 1, 6, 2.68, 2.71, 17.1, 1.69], ["Rh", 0.0, 1, 8, 2.58, 2.69, 15.1, -1.94], ["Rh", 1.35, 2, 7, 2.45, 2.57, 13.6, -2.3], ["Al", 1.69, 2, 7, 2.56, 2.62, 14.3, 2.0], ["Al", 2.65, 2, 8, 2.45, 2.59, 13.8, 2.05], ["Rh", 2.24, 2, 7, 2.38, 2.55, 13.9, -2.1], ["Rh", 3.26, 2, 7, 2.51, 2.57, 13.8, -1.84], ["Rh", "bulk", null, 8, 2.58, 2.58, 13.2, -2.15], ["Al", "bulk", null, 8, 2.58, 2.58, 13.2, 2.15]]}, "r²SCAN_other_forms": [{"repeat_in_coincidence_cells": 1, "boundary_energy_J_m2": 1.669, "excess_volume_A3_per_A2": 0.43}, {"repeat_in_coincidence_cells": 2, "boundary_energy_J_m2": 1.747, "excess_volume_A3_per_A2": 0.47}], "r²SCAN_structure": {"about": "The relaxed bicrystal, in Cartesian Å. One boundary lies at z = 13.36, and the other at about 0.", "cell": [[4.212, 0.0, 0.0], [2.106, 6.318, 0.0], [0.0, 0.0, 26.712]], "atoms": ["Al 4.21 3.93 0.00", "Al 2.11 0.75 0.00", "Rh 2.11 5.58 0.00", "Rh 2.11 2.85 1.35", "Al 4.21 1.44 1.69", "Rh 4.21 6.27 2.24", "Al 2.11 4.92 2.65", "Rh 4.21 3.51 3.26", "Al 2.11 2.10 3.71", "Rh 4.21 0.68 4.20", "Al 4.21 5.60 4.71", "Rh 2.11 4.22 5.22", "Al 4.21 2.81 5.67", "Rh 2.11 1.40 6.17", "Al 0.00 0.00 6.68", "Rh 4.21 4.92 7.19", "Al 2.11 3.51 7.69", "Rh 4.21 2.10 8.14", "Al 2.11 0.72 8.65", "Rh 2.11 5.64 9.16", "Al 4.21 4.22 9.65", "Rh 2.11 2.80 10.10", "Al 4.21 1.40 10.71", "Rh 2.11 0.05 11.11", "Al 2.11 4.88 11.67", "Rh 4.21 3.47 12.01", "Al 2.11 2.39 13.36", "Al 4.21 5.57 13.36", "Rh 4.21 0.74 13.36", "Rh 4.21 3.47 14.71", "Al 2.11 4.88 15.05", "Rh 2.11 0.05 15.60", "Al 4.21 1.40 16.01", "Rh 2.11 2.80 16.61", "Al 4.21 4.22 17.06", "Rh 2.11 5.64 17.55", "Al 2.11 0.72 18.06", "Rh 4.21 2.10 18.57", "Al 2.11 3.51 19.03", "Rh 4.21 4.92 19.53", "Al 0.00 0.00 20.03", "Rh 2.11 1.40 20.54", "Al 4.21 2.81 21.04", "Rh 2.11 4.22 21.50", "Al 4.21 5.60 22.01", "Rh 4.21 0.68 22.52", "Al 2.11 2.10 23.01", "Rh 4.21 3.51 23.45", "Al 2.11 4.92 24.06", "Rh 4.21 6.27 24.47", "Al 4.21 1.44 25.02", "Rh 2.11 2.85 25.36"]}, "run_times": ["search for the boundary's low forms, on the learned potential NEP89 (in LAMMPS) and the learned potential PET-MAD, 2 runs: 330 to 403 s each on 16 vCPUs (AMD EPYC).", "r²SCAN relaxation of the bulk, in our DFT code (2 atoms): 17 s on 16 vCPUs (AMD EPYC).", "r²SCAN relaxation of one form of the boundary, with single points of it and of the perfect crystal, in our DFT code, 5 runs (48 to 100 atoms): 71 to 235 s each on 16 vCPUs (AMD EPYC).", "r²SCAN single points of the bicrystal and the perfect crystal, in our DFT code, 3 runs (48 to 96 atoms): 202 to 510 s each on 16 vCPUs (AMD EPYC).", "search for the weakest cut, on the learned potential PET-MAD (52 atoms): 49 s on 16 vCPUs (AMD EPYC).", "r²SCAN relaxation and single point of the cleaved cell, in our DFT code (52 atoms): 337 s on 16 vCPUs (AMD EPYC).", "PBEsol relaxation of the bulk, in our DFT code (2 atoms): 13 s on 16 vCPUs (AMD EPYC).", "PBEsol single points of the bicrystal and the perfect crystal, in our DFT code (52 atoms): 88 s on 16 vCPUs (AMD EPYC).", "PBEsol single point of the cleaved cell, in our DFT code (52 atoms): 116 s on 16 vCPUs (AMD EPYC).", "RPBE relaxation of the bulk, in our DFT code (2 atoms): 14 s on 16 vCPUs (AMD EPYC).", "RPBE single points of the bicrystal and the perfect crystal, in our DFT code (52 atoms): 114 s on 16 vCPUs (AMD EPYC).", "RPBE single point of the cleaved cell, in our DFT code (52 atoms): 168 s on 16 vCPUs (AMD EPYC)."]}